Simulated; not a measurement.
{"material": "P2₁/c As₂Se₃(010) on Fm-3m PbSe(110)", "family": "junctions of semiconductors and insulators", "design": {"substrate": "PbSe", "film": "As2Se3", "fit": 1}, "method": "One abrupt interface between two stoichiometric slabs in vacuum, at 0 K, with the film strained to the substrate. Indices are on the axes of each space group's standard setting. Each crystal was relaxed beforehand in r²SCAN+rVV10 in VASP. The learned potential PET-MAD ranked its faces and endings, and with D3 chose the arrangement, and but for magnetic metals and some other magnets set the film's thinning and inner displacements and each slab's far face, which DFT holds as they are. r²SCAN+rVV10 in our DFT code (PAW, 480 eV, dipole correction) relaxed up to 6 Å on each side of the interface, and the same atoms of each slab alone, for up to three pairs of endings. The values are those of the pair with the highest work of separation less the cost of its two cuts, which is the potential's less what the bare slabs gain in DFT. Band edges are those of the unstrained bulk crystals in HSE06, plus any spin–orbit shift, lined up by the atoms' potentials in each slab's middle, and followed to the interface along any field there. The spin–orbit shifts of PbSe are HSE06's own, on that build. They're how far the whole zone's edges move, against the mean potential, when the coupling is turned on. The spin–orbit shifts of As₂Se₃ are from r²SCAN in VASP.", "check_against_measurements": {"summary": "The valence offsets were compared with published measurements on 103 pairs, whatever face was measured, and the conduction offsets on 40, many of them derived from measured gaps. They were 0.91 and 0.93 eV off (root mean square). Half of the valence offsets were within 0.38 eV, but 19 missed by over 1 eV, and the worst by 3.9 eV. Sorted afterwards, those with a face that is said to be made neutral by a partly filled plane, or with a warning of a field, did no better than predicting no change, and those with a gap of over 6 eV were about 1.2 eV off. The work and the dipole are unchecked. About a fifth of the library was added after this comparison: most of its magnets, ordered alloys and semimetals, every crystal of over 24 atoms, and those with Pr, Nd or a noble gas.", "properties": {"valence offset": {"bar": "missed, with a mean error in a change of 0.92 eV, against a bar of 0.35 and 1.76 for predicting no change", "least_change_taken_as_resolved": "0.95 eV"}, "conduction offset": {"bar": "missed, with a mean error in a change of 0.70 eV, against a bar of 0.35 and 1.42 for predicting no change", "least_change_taken_as_resolved": "0.95 eV"}}}, "known_limit": "Our DFT code often warns that a k-mesh, which is shifted off Γ, lacks the crystal's symmetry. For 107 bulk crystals with that warning, the HSE06 gaps were within 0.1 eV of VASP's. Its effect on the slabs is untested.", "warnings": ["Nothing tests how far the two crystals would react in time, or whether this interface could be grown. Other faces, endings or oxygen contents can give very different values."], "caution": "Some of these results are doubtful; see the notes after them.", "substrate": {"formula": "PbSe", "space_group": "Fm-3m", "lattice_lengths_A": [6.145, 6.145, 6.145], "face": "(110)", "cells_in_the_ending": 1, "outer_planes_before_relaxing": "PbSe, PbSe at 2.2 Å", "on_the_relaxed_bare_face": "each element's outermost atom lies at a depth of 0.0 Å for Se and 0.1 Å for Pb", "hse06_gap_eV": 0.15, "r2scan_rvv10_gap_without_spin_orbit_coupling_eV": 0.57, "spin_orbit_coupling_included": true, "bare_ionisation_energy_eV": 4.68, "bare_electron_affinity_eV": 4.53}, "film": {"formula": "As2Se3", "space_group": "P2_1/c", "lattice_lengths_A": [4.306, 9.982, 12.828], "face": "(010)", "cells_in_the_ending": 1, "outer_planes_before_relaxing": "Se₂, As₂Se at 1.0 Å, As₂Se at 2.2 Å, Se₂ at 3.0 Å", "on_the_relaxed_bare_face": "each element's outermost atom lies at a depth of 0.0 Å for Se and 0.8 Å for As", "note": "The lattice lengths are the unstrained crystal's, and the bare levels the strained film's.", "hse06_gap_eV": 1.95, "r2scan_rvv10_gap_without_spin_orbit_coupling_eV": 1.47, "spin_orbit_coupling_included": true, "bare_ionisation_energy_eV": 5.7, "bare_electron_affinity_eV": 3.75}, "fit": "1 cell of As₂Se₃(010) on 2 of PbSe(110), with [100] along [1-10], in 53.4 Å² and 94 atoms; the film is strained by +1.7% and +0.6% in the plane and −0.5% along its normal", "values": {"valence_offset_eV": -1.19, "conduction_offset_eV": 0.6, "work_of_separation_J_per_m2": 0.38, "shortest_distance_across_A": 3.41, "interface_dipole_eV": -0.18, "alignment": "straddling (type I), with the lower conduction edge in PbSe and the higher valence edge in PbSe"}, "standard_errors": {}, "definitions": {"valence_offset_eV": "The film's valence edge less the substrate's.", "conduction_offset_eV": "The film's conduction edge less the substrate's.", "work_of_separation_J_per_m2": "The energy to part the interface into two relaxed slabs, with the film still strained.", "shortest_distance_across_A": "The shortest distance between an atom of the substrate and one of the film.", "interface_dipole_eV": "How far joining raises the film's levels against the substrate's, from where a common vacuum level puts them."}, "search": ["the learned potential PET-MAD, with D3's dispersion, relaxed 32 placings, and has a work of separation of 0.42 J/m² for this one", "PbSe ends, before relaxing and in one cell of its face, in PbSe, PbSe at 2.2 Å", "As₂Se₃ ends, before relaxing and in one cell of its face, in Se₂, As₂Se at 1.0 Å, As₂Se at 2.2 Å, Se₂ at 3.0 Å"], "other_endings": [], "bonding": "shortest distance across 3.41 Å (As–Se, the film's atom first); contacts within 1.17 times their covalent radii and 0.7 Å of both atoms' shortest: none", "structure": {"cell_A": [[4.345, 0.0, 0.0], [0.0, 12.29, 0.0], [0.0, 0.0, 60.48]], "symbols": "Pb Se Pb Se Pb Se Pb Se Pb Se Pb Se Pb Se Pb Se Pb Se Pb Se Pb Se Pb Se Pb Se Pb Se Pb Se Pb Se Pb Se Pb Se Pb Se Pb Se Pb Se Pb Se Se Se As As Se Se As As Se Se Se Se As As Se Se As As Se Se Se Se As As Se Se As As Se Se Se Se As As Se Se As As Se Se Se Se As As Se Se As As Se Se", "substrate_atoms": 44, "positions_from_the_learned_potential_A": [[0.0, 0.2, 6.79], [4.34, 2.99, 6.75], [2.17, 3.08, 8.7], [2.17, 12.28, 8.72], [0.0, 0.03, 11.1], [0.0, 3.04, 11.11], [2.17, 3.07, 13.19], [2.17, 0.0, 13.19], [0.0, 0.0, 15.36], [0.0, 3.07, 15.36], [2.17, 3.07, 17.53], [2.17, 0.0, 17.53], [0.0, 0.0, 19.7], [0.0, 3.07, 19.7], [2.17, 3.07, 21.88], [2.17, 0.0, 21.88], [0.01, 12.22, 24.0], [0.01, 3.09, 23.92], [2.18, 3.04, 26.3], [2.17, 12.26, 26.3], [0.04, 12.15, 28.27], [0.02, 3.08, 28.22], [0.0, 6.34, 6.79], [4.34, 9.13, 6.75], [2.17, 9.23, 8.7], [2.17, 6.14, 8.72], [0.0, 6.17, 11.1], [0.0, 9.18, 11.11], [2.17, 9.22, 13.19], [2.17, 6.14, 13.19], [0.0, 6.14, 15.36], [0.0, 9.22, 15.36], [2.17, 9.22, 17.53], [2.17, 6.14, 17.53], [0.0, 6.14, 19.7], [0.0, 9.22, 19.7], [2.17, 9.22, 21.88], [2.17, 6.14, 21.88], [0.0, 6.11, 24.01], [4.34, 9.24, 23.96], [2.17, 9.18, 26.43], [2.18, 6.12, 26.31], [0.01, 5.89, 28.32], [4.33, 9.27, 28.39], [4.32, 7.0, 53.73], [4.34, 0.22, 53.57], [1.54, 5.33, 52.88], [1.56, 1.89, 52.75], [2.33, 9.78, 52.69], [0.15, 3.63, 51.76], [3.73, 8.05, 51.66], [3.71, 11.43, 51.54], [2.17, 6.39, 50.83], [2.16, 0.84, 50.67], [1.87, 9.56, 48.78], [1.87, 4.0, 48.51], [0.33, 11.25, 47.91], [0.29, 2.35, 47.69], [3.87, 6.75, 47.69], [1.7, 0.6, 46.69], [2.47, 8.5, 46.69], [2.5, 5.11, 46.48], [4.04, 10.14, 45.87], [4.04, 3.42, 45.6], [4.25, 7.01, 43.81], [4.25, 0.3, 43.54], [1.44, 5.33, 42.93], [1.49, 1.94, 42.73], [2.25, 9.84, 42.73], [0.08, 3.69, 41.72], [3.66, 8.09, 41.72], [3.61, 11.47, 41.51], [2.08, 6.45, 40.91], [2.07, 0.87, 40.64], [1.87, 9.56, 38.85], [1.87, 4.0, 38.58], [0.33, 11.25, 37.98], [0.29, 2.35, 37.76], [3.87, 6.75, 37.76], [1.7, 0.6, 36.76], [2.47, 8.5, 36.75], [2.5, 5.11, 36.55], [4.04, 10.14, 35.94], [4.04, 3.42, 35.67], [0.01, 7.05, 33.78], [4.32, 0.24, 33.65], [1.52, 5.32, 32.99], [1.51, 1.94, 32.87], [2.3, 9.77, 32.64], [0.11, 3.68, 31.87], [3.78, 8.1, 31.66], [3.68, 11.5, 31.58], [2.2, 6.37, 30.89], [2.16, 0.92, 30.75]], "relaxed_positions_A": [[0.0, 0.2, 6.79], [4.34, 2.99, 6.75], [2.17, 3.08, 8.7], [2.17, 12.28, 8.72], [0.0, 0.03, 11.1], [0.0, 3.04, 11.11], [2.17, 3.07, 13.19], [2.17, 0.0, 13.19], [0.0, 0.0, 15.36], [0.0, 3.07, 15.36], [2.17, 3.07, 17.53], [2.17, 0.0, 17.53], [0.0, 0.0, 19.7], [0.0, 3.07, 19.7], [2.17, 3.07, 21.88], [2.17, 0.0, 21.88], [0.01, 12.19, 23.96], [0.0, 3.1, 23.95], [2.18, 2.98, 26.29], [2.17, 12.22, 26.3], [0.03, 12.12, 28.24], [0.01, 3.03, 28.24], [0.0, 6.34, 6.79], [4.34, 9.13, 6.75], [2.17, 9.23, 8.7], [2.17, 6.14, 8.72], [0.0, 6.17, 11.1], [0.0, 9.18, 11.11], [2.17, 9.22, 13.19], [2.17, 6.14, 13.19], [0.0, 6.14, 15.36], [0.0, 9.22, 15.36], [2.17, 9.22, 17.53], [2.17, 6.14, 17.53], [0.0, 6.14, 19.7], [0.0, 9.22, 19.7], [2.17, 9.22, 21.88], [2.17, 6.14, 21.88], [-0.0, 6.07, 23.98], [4.32, 9.24, 24.03], [2.16, 9.11, 26.44], [2.18, 6.08, 26.31], [-0.0, 5.85, 28.28], [4.3, 9.21, 28.44], [4.46, 6.97, 53.69], [4.48, 0.19, 53.54], [1.67, 5.3, 52.85], [1.69, 1.86, 52.72], [2.47, 9.75, 52.66], [0.28, 3.6, 51.73], [3.87, 8.03, 51.63], [3.84, 11.4, 51.5], [2.3, 6.36, 50.8], [2.29, 0.81, 50.63], [2.01, 9.53, 48.75], [2.01, 3.97, 48.48], [0.46, 11.22, 47.88], [0.43, 2.33, 47.66], [4.01, 6.72, 47.66], [1.83, 0.57, 46.66], [2.6, 8.47, 46.65], [2.64, 5.08, 46.45], [4.18, 10.12, 45.84], [4.18, 3.39, 45.57], [4.38, 6.99, 43.78], [4.39, 0.27, 43.51], [1.58, 5.3, 42.9], [1.62, 1.92, 42.7], [2.39, 9.81, 42.7], [0.21, 3.66, 41.69], [3.79, 8.06, 41.69], [3.75, 11.45, 41.48], [2.22, 6.42, 40.88], [2.21, 0.84, 40.61], [2.01, 9.53, 38.82], [2.01, 3.97, 38.55], [0.46, 11.22, 37.94], [0.43, 2.33, 37.73], [4.01, 6.72, 37.73], [1.83, 0.57, 36.73], [2.6, 8.47, 36.72], [2.64, 5.08, 36.52], [4.18, 10.12, 35.91], [4.18, 3.39, 35.64], [0.03, 7.1, 33.78], [4.33, 0.3, 33.62], [1.55, 5.38, 32.98], [1.53, 1.99, 32.85], [2.33, 9.83, 32.65], [0.16, 3.74, 31.84], [3.8, 8.15, 31.64], [3.68, 11.55, 31.56], [2.2, 6.43, 30.88], [2.17, 0.99, 30.73]], "largest_force_eV_per_A": 0.035}, "notes_on_the_results": {"warnings": ["Spin–orbit coupling may close or invert PbSe's gap, so its edges may be out by a few tenths of an eV.", "The comparison with measurements had no search of the whole zone, and took every spin–orbit shift from r²SCAN, so it doesn't test how the edges of PbSe are found here."]}, "run_times": ["structure search with the learned potential PET-MAD and D3 (94 atoms): 164 s on 16 vCPUs (Intel Xeon).", "r²SCAN+rVV10 potentials and edges of a bulk crystal in our DFT code, 2 runs (2 to 20 atoms): 4 to 7 s each on 16 vCPUs (AMD EPYC).", "HSE06 band edges of a bulk crystal in our DFT code, 2 runs (2 to 20 atoms): 6 to 35 s each on 16 vCPUs (AMD EPYC).", "r²SCAN+rVV10 relaxation of a slab in our DFT code, 3 runs (44 to 94 atoms): 50 to 308 s each on 16 vCPUs (AMD EPYC, Intel Xeon).", "r²SCAN+rVV10 single point of a slab in our DFT code, 3 runs (44 to 94 atoms): 29 to 180 s each on 16 vCPUs (AMD EPYC).", "HSE06 band edges of PbSe, at listed points and over the zone, in our DFT code (2 atoms): 9 s on 16 vCPUs (Intel Xeon).", "HSE06 band edges of PbSe over the zone, without and with spin–orbit coupling, each started from r²SCAN, in our DFT code (2 atoms): 41 s on 16 vCPUs (Intel Xeon).", "HSE06 band edges of As₂Se₃, at listed points and over the zone, in our DFT code (20 atoms): 42 s on 16 vCPUs (Intel Xeon)."]}